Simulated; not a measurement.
{"material": "Pnma SrCO₃(001) on Fdd2 Ba₃P₄(010)", "family": "junctions of semiconductors and insulators", "design": {"substrate": "Ba3P4", "film": "SrCO3", "fit": 1}, "method": "One abrupt interface between two stoichiometric slabs in vacuum, at 0 K, with the film strained to the substrate. Indices are on the axes of each space group's standard setting. Each crystal was relaxed beforehand in r²SCAN+rVV10 in VASP. The learned potential PET-MAD ranked its faces and endings, and with D3 chose the arrangement, and but for magnetic metals and some other magnets set the film's thinning and inner displacements and each slab's far face, which DFT holds as they are. r²SCAN+rVV10 in our DFT code (PAW, 480 eV, dipole correction) relaxed up to 6 Å on each side of the interface, and the same atoms of each slab alone, for up to three pairs of endings. The values are those of the pair with the highest work of separation less the cost of its two cuts, which is the potential's less what the bare slabs gain in DFT. Band edges are those of the unstrained bulk crystals in HSE06, plus any spin–orbit shift from r²SCAN in VASP, lined up by the atoms' potentials in each slab's middle, and followed to the interface along any field there.", "check_against_measurements": {"summary": "The valence offsets were compared with published measurements on 103 pairs, whatever face was measured, and the conduction offsets on 40, many of them derived from measured gaps. They were 0.91 and 0.93 eV off (root mean square). Half of the valence offsets were within 0.38 eV, but 19 missed by over 1 eV, and the worst by 3.9 eV. Sorted afterwards, those with a face that is said to be made neutral by a partly filled plane, or with a warning of a field, did no better than predicting no change, and those with a gap of over 6 eV were about 1.2 eV off. The work and the dipole are unchecked. About a fifth of the library was added after this comparison: most of its magnets, ordered alloys and semimetals, every crystal of over 24 atoms, and those with Pr, Nd or a noble gas.", "properties": {"valence offset": {"bar": "missed, with a mean error in a change of 0.92 eV, against a bar of 0.35 and 1.76 for predicting no change", "least_change_taken_as_resolved": "0.95 eV"}, "conduction offset": {"bar": "missed, with a mean error in a change of 0.70 eV, against a bar of 0.35 and 1.42 for predicting no change", "least_change_taken_as_resolved": "0.95 eV"}}}, "known_limit": "Our DFT code often warns that a k-mesh, which is shifted off Γ, lacks the crystal's symmetry. For 107 bulk crystals with that warning, the HSE06 gaps were within 0.1 eV of VASP's. Its effect on the slabs is untested.", "warnings": ["Nothing tests how far the two crystals would react in time, or whether this interface could be grown. Other faces, endings or oxygen contents can give very different values."], "caution": "Some of these results are doubtful; see the notes after them.", "substrate": {"formula": "Ba3P4", "space_group": "Fdd2", "lattice_lengths_A": [14.824, 18.217, 6.184], "face": "(010)", "cells_in_the_ending": 1, "outer_planes_before_relaxing": "BaP, BaP₂ at 1.5 Å, BaP at 2.9 Å", "on_the_relaxed_bare_face": "each element's outermost atom lies at a depth of 0.0 Å for Ba and 0.1 Å for P", "hse06_gap_eV": 1.07, "r2scan_rvv10_gap_without_spin_orbit_coupling_eV": 0.64, "spin_orbit_coupling_included": true, "bare_ionisation_energy_eV": 3.36, "bare_electron_affinity_eV": 2.29}, "film": {"formula": "SrCO3", "space_group": "Pnma", "lattice_lengths_A": [5.914, 5.107, 8.407], "face": "(001)", "cells_in_the_ending": 1, "outer_planes_before_relaxing": "SrO, O₂ at 0.8 Å, C₂ at 1.4 Å, O₂ at 2.0 Å", "on_the_relaxed_bare_face": "each element's outermost atom lies at a depth of 0.0 Å for O, 0.2 Å for Sr and 1.3 Å for C", "note": "The lattice lengths are the unstrained crystal's, and the bare levels the strained film's.", "hse06_gap_eV": 6.4, "r2scan_rvv10_gap_without_spin_orbit_coupling_eV": 5.05, "spin_orbit_coupling_included": true, "bare_ionisation_energy_eV": 5.78, "bare_electron_affinity_eV": -0.63}, "fit": "3 cells of SrCO₃(001) on 2 of Ba₃P₄(010), with [100] along [001], in 91.7 Å² and 220 atoms; the film is strained by +4.6% and −3.2% in the plane and +0.3% along its normal", "values": {"valence_offset_eV": -4.02, "conduction_offset_eV": 1.31, "work_of_separation_J_per_m2": 0.53, "shortest_distance_across_A": 2.63, "interface_dipole_eV": -1.61, "alignment": "straddling (type I), with the lower conduction edge in Ba₃P₄ and the higher valence edge in Ba₃P₄"}, "standard_errors": {}, "definitions": {"valence_offset_eV": "The film's valence edge less the substrate's.", "conduction_offset_eV": "The film's conduction edge less the substrate's.", "work_of_separation_J_per_m2": "The energy to part the interface into two relaxed slabs, with the film still strained.", "shortest_distance_across_A": "The shortest distance between an atom of the substrate and one of the film.", "interface_dipole_eV": "How far joining raises the film's levels against the substrate's, from where a common vacuum level puts them."}, "search": ["the learned potential PET-MAD, with D3's dispersion, relaxed 32 placings, and has a work of separation of 0.71 J/m² for this one", "Ba₃P₄ ends, before relaxing and in one cell of its face, in BaP, BaP₂ at 1.5 Å, BaP at 2.9 Å", "SrCO₃ ends, before relaxing and in one cell of its face, in SrO, O₂ at 0.8 Å, C₂ at 1.4 Å, O₂ at 2.0 Å"], "other_endings": [], "bonding": "shortest distance across 2.63 Å (O–Ba, the film's atom first); contacts within 1.17 times their covalent radii and 0.7 Å of both atoms' shortest: O–Ba 7.6 per nm² at 2.63–3.14 Å, Sr–P 4.4 per nm² at 2.92–3.52 Å, Sr–Ba 1.1 per nm² at 3.31 Å", "structure": {"cell_A": [[6.184, 0.0, 0.0], [0.0, 14.824, 0.0], [0.0, 0.0, 56.0]], "symbols": "Ba P P Ba P P Ba Ba P P Ba P P Ba Ba P P Ba P P Ba Ba P P Ba P P Ba Ba P P Ba P P Ba Ba P P Ba P P Ba Ba P P Ba P P Ba Ba P P Ba P P Ba Ba P P Ba P P Ba Ba P P Ba P P Ba Sr O O O C C O O O Sr Sr O O O C C O O O Sr Sr O O O C C O O O Sr Sr O O O C C O O O Sr Sr O O O C C O O O Sr Sr O O O C C O O O Sr Sr O O O C C O O O Sr Sr O O O C C O O O Sr Sr O O O C C O O O Sr Sr O O O C C O O O Sr Sr O O O C C O O O Sr Sr O O O C C O O O Sr Sr O O O C C O O O Sr Sr O O O C C O O O Sr Sr O O O C C O O O Sr", "substrate_atoms": 70, "positions_from_the_learned_potential_A": [[1.75, 3.88, 6.56], [4.83, 5.07, 6.63], [6.15, 6.25, 7.96], [0.04, 14.69, 8.19], [3.07, 1.13, 7.9], [1.71, 2.29, 9.3], [4.76, 3.57, 9.5], [0.05, 7.35, 11.06], [3.23, 5.96, 11.16], [4.6, 4.86, 12.51], [1.55, 3.71, 12.57], [4.6, 2.55, 12.62], [3.22, 1.43, 13.96], [0.05, 0.08, 14.04], [4.69, 3.78, 15.64], [1.68, 5.14, 15.73], [3.05, 6.26, 17.06], [3.1, 0.0, 17.12], [6.15, 1.15, 17.18], [4.77, 2.27, 18.51], [1.6, 3.63, 18.6], [3.15, 7.33, 20.2], [0.13, 5.98, 20.28], [1.51, 4.86, 21.62], [4.64, 3.71, 21.67], [1.51, 2.55, 21.73], [0.1, 1.49, 23.03], [3.1, 0.07, 23.04], [1.59, 3.85, 24.93], [4.82, 5.19, 25.59], [0.23, 6.19, 26.79], [6.07, 14.74, 25.68], [2.84, 1.04, 26.06], [1.35, 1.86, 27.46], [4.26, 2.88, 28.13], [4.85, 11.29, 6.56], [1.73, 12.48, 6.63], [3.05, 13.66, 7.96], [3.13, 7.27, 8.19], [6.16, 8.54, 7.9], [4.8, 9.7, 9.3], [1.67, 10.98, 9.5], [3.15, 14.76, 11.06], [0.14, 13.37, 11.16], [1.51, 12.27, 12.51], [4.64, 11.12, 12.57], [1.51, 9.96, 12.62], [0.13, 8.85, 13.96], [3.15, 7.49, 14.04], [1.6, 11.2, 15.64], [4.77, 12.55, 15.73], [6.15, 13.67, 17.06], [0.0, 7.41, 17.12], [3.05, 8.57, 17.18], [1.68, 9.68, 18.51], [4.69, 11.04, 18.6], [0.05, 14.75, 20.2], [3.22, 13.39, 20.28], [4.6, 12.27, 21.62], [1.55, 11.12, 21.67], [4.6, 9.96, 21.73], [3.28, 8.83, 23.08], [0.07, 7.41, 23.56], [4.77, 11.14, 24.71], [1.73, 12.39, 24.75], [3.06, 13.65, 25.98], [3.64, 7.36, 27.91], [0.52, 8.47, 26.68], [5.31, 9.96, 27.52], [2.33, 11.47, 27.98], [3.91, 4.99, 49.21], [3.01, 2.51, 49.44], [5.82, 1.39, 48.58], [5.81, 3.63, 48.61], [2.79, 2.52, 48.18], [5.85, 2.52, 47.98], [2.73, 1.42, 47.51], [2.72, 3.63, 47.53], [5.95, 2.53, 46.68], [0.71, 4.99, 46.63], [3.77, 2.53, 45.28], [4.72, 5.02, 45.23], [1.48, 6.09, 44.44], [1.93, 3.92, 44.41], [4.8, 5.02, 43.95], [1.71, 5.02, 43.77], [4.56, 6.09, 43.28], [5.03, 3.92, 43.32], [1.64, 5.02, 42.48], [0.68, 2.53, 42.43], [3.81, 5.01, 41.08], [2.85, 2.52, 41.03], [6.11, 1.45, 40.23], [5.64, 3.62, 40.19], [2.78, 2.52, 39.73], [5.87, 2.52, 39.55], [3.02, 1.45, 39.06], [2.54, 3.61, 39.1], [5.94, 2.52, 38.26], [0.72, 5.01, 38.21], [3.77, 2.53, 36.86], [4.73, 5.02, 36.81], [1.48, 6.09, 36.01], [1.93, 3.92, 35.97], [4.8, 5.02, 35.51], [1.71, 5.02, 35.34], [4.56, 6.09, 34.84], [5.03, 3.92, 34.88], [1.66, 5.03, 34.05], [0.71, 2.53, 34.09], [3.8, 4.95, 32.71], [2.83, 2.53, 32.47], [5.95, 1.39, 31.91], [5.86, 3.61, 31.93], [2.93, 2.48, 31.19], [5.92, 2.5, 31.29], [3.08, 1.36, 30.59], [2.93, 3.59, 30.51], [6.03, 2.53, 30.0], [0.83, 4.94, 30.05], [3.91, 0.05, 49.21], [3.01, 12.4, 49.44], [5.82, 11.28, 48.58], [5.81, 13.51, 48.61], [2.79, 12.4, 48.18], [5.85, 12.4, 47.98], [2.73, 11.3, 47.51], [2.72, 13.51, 47.53], [5.95, 12.41, 46.68], [0.71, 0.04, 46.63], [3.77, 12.41, 45.28], [4.72, 0.08, 45.23], [1.48, 1.15, 44.44], [1.93, 13.81, 44.41], [4.8, 0.08, 43.95], [1.71, 0.08, 43.77], [4.56, 1.15, 43.28], [5.03, 13.81, 43.32], [1.64, 0.08, 42.48], [0.68, 12.41, 42.43], [3.81, 0.07, 41.08], [2.85, 12.4, 41.03], [6.11, 11.33, 40.23], [5.64, 13.5, 40.19], [2.78, 12.41, 39.73], [5.87, 12.4, 39.55], [3.02, 11.33, 39.06], [2.54, 13.5, 39.1], [5.94, 12.4, 38.26], [0.72, 0.07, 38.21], [3.77, 12.42, 36.86], [4.73, 0.08, 36.81], [1.48, 1.15, 36.01], [1.93, 13.81, 35.97], [4.8, 0.08, 35.51], [1.71, 0.08, 35.34], [4.56, 1.15, 34.84], [5.03, 13.81, 34.88], [1.67, 0.08, 34.04], [0.67, 12.42, 34.02], [3.88, 14.82, 32.7], [2.76, 12.5, 32.38], [5.69, 11.32, 31.74], [5.86, 13.53, 31.71], [2.71, 12.31, 31.11], [5.91, 12.41, 31.07], [2.58, 11.1, 30.67], [2.81, 13.28, 30.28], [0.07, 12.38, 29.84], [0.99, 0.1, 30.05], [3.91, 9.93, 49.21], [3.01, 7.45, 49.44], [5.82, 6.34, 48.58], [5.81, 8.57, 48.61], [2.79, 7.46, 48.18], [5.85, 7.46, 47.98], [2.73, 6.36, 47.51], [2.72, 8.57, 47.53], [5.95, 7.47, 46.68], [0.71, 9.93, 46.63], [3.77, 7.47, 45.28], [4.72, 9.97, 45.23], [1.48, 11.03, 44.44], [1.93, 8.87, 44.41], [4.8, 9.96, 43.95], [1.71, 9.96, 43.77], [4.56, 11.03, 43.28], [5.03, 8.86, 43.32], [1.64, 9.96, 42.48], [0.68, 7.47, 42.43], [3.81, 9.95, 41.08], [2.85, 7.46, 41.03], [6.11, 6.39, 40.23], [5.64, 8.56, 40.19], [2.78, 7.46, 39.73], [5.87, 7.46, 39.55], [3.02, 6.39, 39.06], [2.54, 8.56, 39.1], [5.94, 7.46, 38.26], [0.72, 9.95, 38.21], [3.77, 7.47, 36.86], [4.73, 9.96, 36.81], [1.48, 11.03, 36.01], [1.93, 8.87, 35.97], [4.8, 9.96, 35.51], [1.71, 9.96, 35.34], [4.56, 11.03, 34.84], [5.03, 8.86, 34.88], [1.64, 9.96, 34.04], [0.67, 7.46, 34.07], [3.74, 9.93, 32.7], [2.7, 7.47, 32.32], [5.86, 6.21, 31.93], [5.6, 8.41, 31.9], [2.72, 7.41, 31.04], [5.71, 7.29, 31.27], [2.84, 6.26, 30.45], [2.66, 8.47, 30.33], [5.78, 7.27, 29.98], [0.48, 9.71, 30.15]], "relaxed_positions_A": [[1.75, 3.88, 6.56], [4.83, 5.07, 6.63], [6.15, 6.25, 7.96], [0.04, 14.69, 8.19], [3.07, 1.13, 7.9], [1.71, 2.29, 9.3], [4.76, 3.57, 9.5], [0.05, 7.35, 11.06], [3.23, 5.96, 11.16], [4.6, 4.86, 12.51], [1.55, 3.71, 12.57], [4.6, 2.55, 12.62], [3.22, 1.43, 13.96], [0.05, 0.08, 14.04], [4.69, 3.78, 15.64], [1.68, 5.14, 15.73], [3.05, 6.26, 17.06], [3.1, 0.0, 17.12], [6.15, 1.15, 17.18], [4.77, 2.27, 18.51], [1.6, 3.63, 18.6], [3.15, 7.33, 20.2], [0.13, 5.98, 20.28], [1.51, 4.86, 21.62], [4.64, 3.71, 21.67], [1.51, 2.55, 21.73], [0.08, 1.49, 23.03], [3.1, 0.06, 23.03], [1.57, 3.88, 24.88], [4.84, 5.19, 25.59], [0.19, 6.24, 26.88], [6.06, 14.78, 25.68], [2.83, 1.08, 26.06], [1.34, 1.96, 27.48], [4.29, 2.97, 28.01], [4.85, 11.29, 6.56], [1.73, 12.48, 6.63], [3.05, 13.66, 7.96], [3.13, 7.27, 8.19], [6.16, 8.54, 7.9], [4.8, 9.7, 9.3], [1.67, 10.98, 9.5], [3.15, 14.76, 11.06], [0.14, 13.37, 11.16], [1.51, 12.27, 12.51], [4.64, 11.12, 12.57], [1.51, 9.96, 12.62], [0.13, 8.85, 13.96], [3.15, 7.49, 14.04], [1.6, 11.2, 15.64], [4.77, 12.55, 15.73], [6.15, 13.67, 17.06], [0.0, 7.41, 17.12], [3.05, 8.57, 17.18], [1.68, 9.68, 18.51], [4.69, 11.04, 18.6], [0.05, 14.75, 20.2], [3.22, 13.39, 20.28], [4.6, 12.27, 21.62], [1.55, 11.12, 21.67], [4.6, 9.96, 21.73], [3.25, 8.82, 23.06], [0.03, 7.43, 23.55], [4.75, 11.09, 24.71], [1.72, 12.43, 24.79], [3.05, 13.69, 26.04], [3.51, 7.31, 27.79], [0.38, 8.56, 26.7], [5.06, 9.96, 27.6], [2.18, 11.4, 27.85], [3.92, 4.93, 49.21], [3.03, 2.45, 49.44], [5.83, 1.33, 48.59], [5.82, 3.57, 48.61], [2.8, 2.46, 48.18], [5.86, 2.46, 47.98], [2.75, 1.36, 47.52], [2.73, 3.57, 47.53], [5.96, 2.47, 46.68], [0.72, 4.92, 46.63], [3.78, 2.46, 45.29], [4.73, 4.96, 45.24], [1.49, 6.03, 44.45], [1.95, 3.86, 44.41], [4.81, 4.96, 43.95], [1.72, 4.96, 43.77], [4.57, 6.03, 43.28], [5.04, 3.86, 43.32], [1.65, 4.96, 42.48], [0.69, 2.47, 42.43], [3.82, 4.95, 41.08], [2.86, 2.46, 41.03], [6.12, 1.39, 40.23], [5.65, 3.55, 40.19], [2.79, 2.46, 39.73], [5.88, 2.46, 39.56], [3.03, 1.39, 39.07], [2.55, 3.55, 39.1], [5.95, 2.46, 38.26], [0.73, 4.95, 38.21], [3.78, 2.47, 36.86], [4.74, 4.96, 36.81], [1.49, 6.03, 36.01], [1.95, 3.86, 35.98], [4.81, 4.96, 35.52], [1.72, 4.96, 35.34], [4.57, 6.03, 34.85], [5.04, 3.86, 34.89], [1.67, 4.97, 34.06], [0.73, 2.47, 34.04], [3.81, 4.92, 32.65], [2.85, 2.5, 32.53], [5.95, 1.34, 31.9], [5.87, 3.57, 31.91], [2.9, 2.46, 31.23], [5.89, 2.46, 31.28], [3.01, 1.32, 30.65], [2.9, 3.56, 30.57], [5.94, 2.47, 29.99], [0.8, 4.9, 29.94], [3.92, -0.01, 49.21], [3.03, 12.33, 49.44], [5.83, 11.21, 48.59], [5.82, 13.45, 48.61], [2.8, 12.34, 48.18], [5.86, 12.34, 47.98], [2.75, 11.24, 47.52], [2.73, 13.45, 47.53], [5.96, 12.35, 46.68], [0.72, -0.02, 46.63], [3.78, 12.35, 45.29], [4.73, 0.02, 45.24], [1.49, 1.09, 44.45], [1.95, 13.75, 44.41], [4.81, 0.02, 43.95], [1.72, 0.02, 43.77], [4.57, 1.09, 43.28], [5.04, 13.74, 43.32], [1.65, 0.02, 42.48], [0.69, 12.35, 42.43], [3.82, 0.0, 41.08], [2.86, 12.34, 41.03], [6.12, 11.27, 40.23], [5.65, 13.44, 40.19], [2.79, 12.34, 39.73], [5.88, 12.34, 39.56], [3.03, 11.27, 39.07], [2.55, 13.44, 39.1], [5.95, 12.34, 38.26], [0.73, 0.01, 38.21], [3.78, 12.35, 36.86], [4.74, 0.02, 36.81], [1.49, 1.09, 36.01], [1.95, 13.75, 35.98], [4.81, 0.02, 35.52], [1.72, 0.02, 35.34], [4.57, 1.09, 34.85], [5.04, 13.74, 34.89], [1.67, 0.02, 34.05], [0.67, 12.35, 33.96], [3.88, 14.75, 32.63], [2.8, 12.37, 32.49], [5.7, 11.27, 31.71], [5.91, 13.48, 31.74], [2.71, 12.28, 31.19], [5.94, 12.38, 31.07], [2.55, 11.12, 30.66], [2.83, 13.34, 30.48], [0.09, 12.37, 29.84], [0.98, 0.1, 29.95], [3.92, 9.87, 49.21], [3.03, 7.39, 49.44], [5.83, 6.27, 48.59], [5.82, 8.51, 48.61], [2.8, 7.4, 48.18], [5.86, 7.4, 47.98], [2.75, 6.3, 47.52], [2.73, 8.51, 47.53], [5.96, 7.41, 46.68], [0.72, 9.87, 46.63], [3.78, 7.41, 45.29], [4.73, 9.9, 45.24], [1.49, 10.97, 44.45], [1.95, 8.8, 44.41], [4.81, 9.9, 43.95], [1.72, 9.9, 43.77], [4.57, 10.97, 43.28], [5.04, 8.8, 43.32], [1.65, 9.9, 42.48], [0.69, 7.41, 42.43], [3.82, 9.89, 41.08], [2.86, 7.4, 41.03], [6.12, 6.33, 40.23], [5.65, 8.5, 40.19], [2.79, 7.4, 39.73], [5.88, 7.4, 39.56], [3.03, 6.33, 39.07], [2.55, 8.49, 39.1], [5.95, 7.4, 38.26], [0.73, 9.89, 38.21], [3.78, 7.41, 36.86], [4.74, 9.9, 36.81], [1.49, 10.97, 36.01], [1.95, 8.8, 35.98], [4.81, 9.9, 35.52], [1.72, 9.9, 35.34], [4.57, 10.97, 34.85], [5.04, 8.8, 34.89], [1.64, 9.9, 34.05], [0.69, 7.4, 34.03], [3.73, 9.88, 32.6], [2.77, 7.38, 32.41], [5.91, 6.18, 31.96], [5.66, 8.39, 31.92], [2.71, 7.36, 31.12], [5.74, 7.26, 31.29], [2.79, 6.23, 30.5], [2.61, 8.45, 30.46], [5.73, 7.23, 30.01], [0.43, 9.65, 30.05]], "largest_force_eV_per_A": 0.06}, "notes_on_the_results": {"warnings": ["The joined cell has rearranged, moving an atom of Ba in Ba₃P₄ by 1.6 Å, and another search could end elsewhere."]}, "run_times": ["structure search with the learned potential PET-MAD and D3 (220 atoms): 809 s on 16 vCPUs (AMD EPYC).", "r²SCAN+rVV10 potentials and edges of a bulk crystal in our DFT code, 2 runs (14 to 20 atoms): 7 to 18 s each on 16 vCPUs (AMD EPYC, Intel Xeon).", "HSE06 band edges of a bulk crystal in our DFT code, 2 runs (14 to 20 atoms): 9 to 19 s each on 16 vCPUs (AMD EPYC).", "r²SCAN+rVV10 relaxation of a slab in our DFT code (220 atoms): 6,293 s on 16 vCPUs (Intel Xeon).", "r²SCAN+rVV10 relaxation of a slab in our DFT code, 3 runs (70 to 220 atoms): 97 to 1,785 s each on 16 vCPUs (Intel Xeon).", "r²SCAN+rVV10 single point of a slab in our DFT code, 3 runs (70 to 220 atoms): 104 to 293 s each on 16 vCPUs (AMD EPYC, Intel Xeon)."]}